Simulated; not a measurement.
{"material": "ReB2", "structure_type": "space group P6_3/mmc", "space_group": "P6_3/mmc (194)", "method": "Plane-wave PAW DFT, on a perfect, fully ordered crystal. r²SCAN, PBEsol and RPBE each relaxed it at 0 K within its space group, and searched its primitive cell for a lower electronic or magnetic state. Each keeps its own lattice. The main method is r²SCAN, whose lattice and moments any further method takes, with no such search. Spin–orbit coupling is left out unless it's named. The values are thermal means at 295 K over the interpolated bands' Fermi surface, of both spins. ρλ is the resistivity times the mean free path if every state has the same path, and at equal specularity and reflection a lower one usually means that walls and grain boundaries cost less. Its mean is that of the mean conductivity. The ballistic conductance is per area of the named plane. Sheets are counted in the double-zone scheme where the space group sticks bands together. A separate HSE06 run did search for a lower state, and the doubts give its result. These values have no lab check of their own.", "conventional_cell_by_method": {"r²SCAN": {"a_A": 2.9027, "c_A": 7.46}, "PBEsol": {"a_A": 2.8905, "c_A": 7.4532}, "RPBE": {"a_A": 2.9241, "c_A": 7.5204}}, "primitive_cell_in_r²SCAN": {"vectors_A": [[2.9027, 0.0, 0.0], [-1.4514, 2.5138, 0.0], [0.0, 0.0, 7.46]], "fractional_sites": [["Re", 0.3333, 0.6667, 0.25], ["Re", 0.6667, 0.3333, 0.75], ["B", 0.3333, 0.6667, 0.548], ["B", 0.6667, 0.3333, 0.048], ["B", 0.6667, 0.3333, 0.452], ["B", 0.3333, 0.6667, 0.952]]}, "by_method": {"r²SCAN": {"rho_lambda_1e-16_ohm_m2": {"along a": 17.7, "along c": 6.33, "mean": 11.1}, "ballistic_conductance_1e15_S_m2": {"(0001)": 0.895, "(10-10)": 0.463, "(11-20)": 0.455, "(10-11)": 0.577, "mean over all planes": 0.678}, "area_of_both_spins_per_A2": 27.6, "mean_speed_1e5_m_s": 8.66, "states_per_eV_and_atom": 0.2}, "PBEsol": {"rho_lambda_1e-16_ohm_m2": {"along a": 17.2, "along c": 6.18, "mean": 10.8}, "ballistic_conductance_1e15_S_m2": {"(0001)": 0.919, "(10-10)": 0.478, "(11-20)": 0.47, "(10-11)": 0.589, "mean over all planes": 0.695}, "area_of_both_spins_per_A2": 28.3, "mean_speed_1e5_m_s": 8.3, "states_per_eV_and_atom": 0.211}, "RPBE": {"rho_lambda_1e-16_ohm_m2": {"along a": 17.7, "along c": 6.36, "mean": 11.1}, "ballistic_conductance_1e15_S_m2": {"(0001)": 0.892, "(10-10)": 0.463, "(11-20)": 0.455, "(10-11)": 0.574, "mean over all planes": 0.675}, "area_of_both_spins_per_A2": 27.5, "mean_speed_1e5_m_s": 8.06, "states_per_eV_and_atom": 0.219}, "r²SCAN with spin–orbit coupling": {"rho_lambda_1e-16_ohm_m2": {"along a": 17.7, "along c": 6.34, "mean": 11.1}, "ballistic_conductance_1e15_S_m2": {"(0001)": 0.892, "(10-10)": 0.465, "(11-20)": 0.457, "(10-11)": 0.573, "mean over all planes": 0.676}, "area_of_both_spins_per_A2": 27.6, "mean_speed_1e5_m_s": 8.47, "states_per_eV_and_atom": 0.2}, "LAK": {"rho_lambda_1e-16_ohm_m2": {"along a": 17.8, "along c": 6.28, "mean": 11.0}, "ballistic_conductance_1e15_S_m2": {"(0001)": 0.9, "(10-10)": 0.46, "(11-20)": 0.452, "(10-11)": 0.577, "mean over all planes": 0.679}, "area_of_both_spins_per_A2": 27.7, "mean_speed_1e5_m_s": 8.77, "states_per_eV_and_atom": 0.198}, "TASK": {"rho_lambda_1e-16_ohm_m2": {"along a": 17.8, "along c": 6.45, "mean": 11.2}, "ballistic_conductance_1e15_S_m2": {"(0001)": 0.878, "(10-10)": 0.458, "(11-20)": 0.449, "(10-11)": 0.57, "mean over all planes": 0.668}, "area_of_both_spins_per_A2": 27.2, "mean_speed_1e5_m_s": 9.2, "states_per_eV_and_atom": 0.187}, "HSE06": {"rho_lambda_1e-16_ohm_m2": {"along a": 18.6, "along c": 6.65, "mean": 11.6}, "ballistic_conductance_1e15_S_m2": {"(0001)": 0.845, "(10-10)": 0.434, "(11-20)": 0.425, "(10-11)": 0.55, "mean over all planes": 0.644}, "area_of_both_spins_per_A2": 26.3, "mean_speed_1e5_m_s": 10.0, "states_per_eV_and_atom": 0.163}}, "mean_rho_lambda": {"range_across_methods_as_percent_of_their_mean": 7.6, "over_copper's_in_the_same_functional": {"r²SCAN": 1.68, "PBEsol": 1.66, "RPBE": 1.6, "r²SCAN with spin–orbit coupling": 1.68, "LAK": 1.68, "TASK": 1.71, "HSE06": 1.77}}, "sheets_in_r²SCAN_at_0_K_with_at_least_1_percent_of_the_area": [{"copies": 1, "form": "open", "percent_of_the_area": 93.0, "mean_speed_1e5_m_s": 9.04}, {"copies": 1, "form": "closed, around holes", "percent_of_the_area": 5.6, "mean_speed_1e5_m_s": 3.0}, {"copies": 1, "form": "closed, around holes", "percent_of_the_area": 1.3, "mean_speed_1e5_m_s": 4.31}], "percent_of_the_projected_states_within_0.1_eV_of_the_Fermi_level_in_r²SCAN": {"Re s": 1, "Re p": 1, "Re d": 79, "B s": 1, "B p": 20}, "notes_on_the_results": {"doubts": ["In HSE06 the program warned of a possible lower state, with a gap or unpaired spins, though true metals can get that warning too. A search of the primitive cell found none."]}, "run_times": ["r²SCAN relaxation of the crystal, with a search for lower electronic states, in the DFT code (6 atoms): 45 s on 32 vCPUs (AMD EPYC 9755).", "PBEsol relaxation of the crystal, with a search for lower electronic states, in the DFT code (6 atoms): 29 s on 32 vCPUs (Intel Xeon).", "RPBE relaxation of the crystal, with a search for lower electronic states, in the DFT code (6 atoms): 41 s on 32 vCPUs (AMD EPYC).", "r²SCAN Fermi surface, in the DFT code (6 atoms): 13 s on 16 vCPUs (Intel Xeon).", "PBEsol Fermi surface, in the DFT code (6 atoms): 8 s on 16 vCPUs (Intel Xeon 6975P-C).", "RPBE Fermi surface, in the DFT code (6 atoms): 7 s on 16 vCPUs (AMD EPYC 9755).", "r²SCAN with spin–orbit coupling Fermi surface, in the DFT code (6 atoms): 19 s on 16 vCPUs (Intel Xeon).", "LAK Fermi surface, in the DFT code (6 atoms): 18 s on 16 vCPUs (Intel Xeon).", "TASK Fermi surface, in the DFT code (6 atoms): 11 s on 16 vCPUs (Intel Xeon).", "HSE06 Fermi surface, in the DFT code (6 atoms): 16 s on 16 vCPUs (Intel Xeon).", "HSE06 Fermi surface after a search for lower electronic states, in the DFT code (6 atoms): 128 s on 16 vCPUs (Intel Xeon)."]}